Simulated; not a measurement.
{"formula": "Rb2Tl2PdO6", "space_group": "C2/m", "property": "elastic stiffness", "method": {"name": "r²SCAN, from the stresses under strains of about 1% with the atoms relaxed, at 0 K", "program": "dft", "known_error": "In our tests of r²SCAN on semiconductors and insulators without moments, the bulk modulus was typically 6% from the measured one (167 crystals), and the shear modulus 4%, mostly too high (57)."}, "notes": ["The constants are the independent ones, in Voigt's notation, with x along a and y in the plane of a and b.", "The first three moduli are a polycrystal's, as Hill's means of Reuss's and Voigt's bounds, and they give the sound speeds and the Debye temperature. The hydrostatic bulk modulus is a single crystal's, in the limit of zero pressure. The minimum conductivity is Cahill's estimate of what vibrations alone would carry in the same solid fully disordered, at high temperature, and isn't the crystal's.", "An elastically stable crystal can still have unstable vibrations.", "The values leave out spin–orbit coupling.", "The remaining notes are on the crystal's structure and ground state.", "In our tests on compounds of Rh, Ir, Pd, Pt or Au with oxygen or a halogen, the gap in r²SCAN was typically 30 to 50% narrower than HSE06's, which may itself be too wide."], "values": {"bulk_modulus_GPa": 73.4, "shear_modulus_GPa": 31.6, "young_modulus_GPa": 83.0, "poisson_ratio": 0.31, "elastically_stable": true, "elastic_constants_GPa": {"C11": 162, "C12": 71.2, "C13": 33.7, "C22": 162, "C23": 30.2, "C33": 102, "C44": 16.1, "C55": 21.0, "C66": 43.7, "C15": -5.7, "C25": 0.2, "C35": -5.5, "C46": 5.2}, "density_g_per_cm3": 7.0, "hydrostatic_bulk_modulus_GPa": 69.5, "bulk_modulus_bounds_GPa": [69.5, 77.4], "shear_modulus_bounds_GPa": [27.7, 35.6], "universal_anisotropy_index": 1.5, "bulk_over_shear_modulus": 2.32, "young_moduli_along_x_y_z_GPa": [125, 128, 92.2], "linear_compressibilities_along_x_y_z_per_TPa": [3.19, 3.29, 7.93], "longitudinal_sound_speed_km_per_s": 4.06, "transverse_sound_speed_km_per_s": 2.13, "mean_sound_speed_km_per_s": 2.38, "debye_temperature_K": 276, "minimum_lattice_thermal_conductivity_W_per_m_K": 0.7}, "structure": {"cell": {"a": 5.802, "b": 9.887, "c": 6.755, "beta": 106.86}, "sites": [["Rb", "4g", 0, 0.1696, 0], ["Tl", "4h", 0, 0.3348, 0.5], ["Pd", "2c", 0, 0, 0.5], ["O", "4i", 0.2365, 0, 0.3324], ["O", "8j", 0.2047, 0.149, 0.669]], "relaxed_in": "r²SCAN", "starting_structure": "a guess, made by putting other elements into another crystal's structure, and relaxing or resizing it with learned potentials"}, "ground_state": {"method": "r²SCAN", "program": "dft", "energy_above_hull_meV_per_atom": 0, "magnetic_order": "none"}, "run_times": {"this_property": ["r²SCAN relaxation in a fixed cell for the elastic constants, 9 runs (11 atoms, 100 k-points, 4 steps): 5 to 20 s each on 16 vCPUs, summing to 1.8 min."]}}